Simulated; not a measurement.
{"formula": "Y4ZrPd15", "space_group": "P4/mmm", "property": "orbital make-up of the electronic states", "method": {"name": "r²SCAN, with Löwdin's projections of the states", "program": "our DFT code", "known_error": "In our tests on 61 crystals, our DFT code and VASP agreed within 0.05 eV on a centre and 1 point on a share nine times in ten, but another choice of orbitals often changes a share by 10 to 60% of itself, and typically moves a centre by 0.1 eV, or by 0.3 for an early metal's d and 0.7 for a metal's p."}, "notes": ["Our DFT code projects the states on free atoms' orbitals, made orthogonal by Löwdin's method, and our own script averages over energy, so counts and shares are approximate.", "A shell's centre is the mean energy of the middle 80% of its filled states, over all its element's atoms, and its marks are the means around their 10% and 90% points. Its count includes its share of the bonds, so a formally empty shell has one too.", "Energies are from the Fermi level, and states are counted down to −12 eV, or −17 for Y 4d and Zr 4d. A shell may have gaps between its marks, so its centre is a mean and needn't be a level. Weight in a distant band can pull a mark far out, and the centre too.", "Densities of states are of both spins, and are converged to about 5%, except beside narrow peaks and in dips. Those at the Fermi level are averaged over about 0.1 eV, so beside a steep edge they take in its tail.", "The d shell of Y is wide enough to take in part of the neighbours' states, so its weight in the filled states and at the Fermi level can be too high."], "caution": "Some of these results are doubtful; see the notes after them.", "structure": {"cell": {"a": 4.074, "c": 20.385}, "sites": [["Y", "2g", 0, 0, 0.1982], ["Y", "2g", 0, 0, 0.399], ["Zr", "1a", 0, 0, 0], ["Pd", "1c", 0.5, 0.5, 0], ["Pd", "2e", 0, 0.5, 0.5], ["Pd", "2h", 0.5, 0.5, 0.1961], ["Pd", "2h", 0.5, 0.5, 0.399], ["Pd", "4i", 0, 0.5, 0.0944], ["Pd", "4i", 0, 0.5, 0.2977]], "relaxed_in": "r²SCAN", "starting_structure": "a guess, made by putting other elements into another crystal's structure, and relaxing or resizing it with learned potentials"}, "values": {"filled_shells": {"Y 4d": {"electrons_per_atom": 2.0, "centre_eV": -2.8, "lower_mark_eV": -4.4, "upper_mark_eV": -0.5}, "Zr 4d": {"electrons_per_atom": 2.7, "centre_eV": -3.09, "lower_mark_eV": -4.9, "upper_mark_eV": -0.6}, "Pd 4d": {"electrons_per_atom": 9.3, "centre_eV": -2.7, "lower_mark_eV": -4.3, "upper_mark_eV": -1.1}}, "states_at_the_fermi_level_per_eV_per_atom": 0.27, "mean_states_per_eV_per_atom_in_ranges_from_the_fermi_level": {"−1.5 to 0 eV": 0.94, "−0.3 to 0 eV": 0.44, "0 to 0.3 eV": 0.22, "0 to 1.5 eV": 0.13}, "shares_at_the_fermi_level_percent": {"Pd 4d": 25, "Y 4d": 24, "Zr 4d": 9, "the rest": 42}, "states_at_the_fermi_level_per_eV_per_atom_of_its_element": {"Y 4d": 0.33, "Zr 4d": 0.46, "Pd 4d": 0.09}}, "ground_state": {"method": "r²SCAN", "program": "our DFT code", "energy_above_hull_meV_per_atom": 0, "magnetic_order": "none"}, "notes_on_the_results": {"notes": ["Within 1.5 eV of the Fermi level the density of states, per eV and atom and averaged over about 0.1 eV, is highest (1.56) at the lower end of that range. Within 1.5 eV of the Fermi level it is lowest (0.055) at +1.25 eV.", "The rest of the states lies in shells that aren't named, such as most elements' outer s, or in no orbital, as between the atoms. At the Fermi level it is so large that the named shells are a poor description. Most metals' empty p shells aren't projected on, so their neighbours' counts and shares take in part of that weight."]}, "run_times": {"this_property": ["Our DFT code, r²SCAN single point with density of states (20 atoms, 243 k-points, 1,024-point k-mesh for the density of states): 94 s on 16 vCPUs (Intel Xeon)."]}}